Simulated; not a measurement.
{"property": "ideal tensile strength", "host": "HfO2", "host_structure": "polar orthorhombic", "load": "tension along [1 0 0]", "series": ["Ideal strengths of polar orthorhombic HfO2", "The ideal strength of polar orthorhombic crystals in tension along [1 0 0]"], "definition": "The crystal is stretched along [1 0 0], which is z, with its atoms and the other five stresses relaxed. The x axis is along [0 1 0]. The ideal strength is the first peak of the true stress against the engineering strain, along a path that keeps the cell's periodicity and the symmetry that the load leaves. It is an upper bound for a crystal with no defects, and real ones usually fail far below it.", "method": "r²SCAN, PBEsol and RPBE each relaxed the crystal and followed its own path, in VASP 6.6.1 (a patched build), in a cell of 12 atoms with 128 k-points and Gaussian smearing of 0.07 eV. All values are from plane waves to 600 eV and the PAW datasets Hf_sv_GW and O_GW_new. Stresses were corrected for the basis's Pulay stress. An optimiser of ours relaxed whatever the load's symmetry leaves free, until what was left should change the stress by about 1% or 0.02 GPa, though a point, even the peak, can be some 6% high where the crystal is about to give way. The highest point was then nudged, within that symmetry, and relaxed again more tightly. A fall of under 2% or 0.03 GPa isn't counted as a peak. The peak is the highest calculated point, so its strain can be off by half a step, and its stress can be about 2% low. HSE06 is a single point at r²SCAN's peak, on 27 k-points. Its stress is the slope of its energy along that path, with r²SCAN's change to the finer mesh added, so it only estimates its own peak. The runs had no spin. r²SCAN's path was tested near its highest stress, and further back if it was unstable there. The test took the phonons by finite displacements (Phonopy), at the 2 wavevectors of a supercell of 24 atoms with 27 k-points, and long waves in every direction from the elastic constants under that stress. It misses instabilities at other wavevectors, and any that has healed by that strain. Wavevectors are in the conventional cell's reciprocal vectors. Gaps are those on the k-mesh. There is no spin–orbit coupling, zero-point motion or temperature.", "known_errors": "On the cases calculated so far, the main method missed its check against published measurements, most of them taken from abstracts or at second hand: the limit in tension should be at least the strength of the best whiskers, nanowires and sheets, and was 2.4 times that at the median of 31 axes. But it was over 10% below in 5, mostly fcc metals along [1 1 0], whose measurements are themselves doubtful. Over all, the order was right in 84% of the pairs whose measurements differ by over 30%. In a sample of cases, a finer k-mesh with less smearing moved most peaks by under 1%, but several metals' by up to 7%. Where a curve pauses, the mesh can also decide whether that pause counts as the first peak, and so change the value severalfold. Single points in a second code, our DFT code, on the same structures gave most peak stresses within 2%, and all over 1 GPa within 6%. Where PBEsol's peak was estimated in the same way as HSE06's, as a test, it missed that functional's own by 1% at the median, but by over 10% in a few cases.", "doubts": ["Some of these results are doubtful; see the notes after them."], "peak_stress_GPa": {"r2SCAN": 11.0, "PBEsol": 13.0, "RPBE": 3.07, "HSE06": 9.34}, "agreement": "The methods span 9.93 GPa, or 109% of their mean size.", "strain_at_the_peak_percent": {"r2SCAN": 4.4, "PBEsol": 5.6, "RPBE": 2.1}, "how_the_path_ends": {"r2SCAN and PBEsol": "The stress passes through a smooth peak.", "RPBE": "The stress falls steeply or the crystal gives way between the peak and a strain of 2.5%."}, "earlier_instability": "In r²SCAN no tested phonon or long wave is clearly unstable at a strain of 4.4%, where the stress is 100% of its highest.", "peak_stress_over_modulus_under_this_load_r2SCAN": 0.032, "unstrained_crystal": {"space_group": "Pca2_1 (29)", "conventional_cell_to_which_the_indices_refer": {"r2SCAN": {"a_ang": 5.237, "b_ang": 5.026, "c_ang": 5.052}, "PBEsol": {"a_ang": 5.225, "b_ang": 5.017, "c_ang": 5.039}, "RPBE": {"a_ang": 5.339, "b_ang": 5.099, "c_ang": 5.135}}, "modulus_under_this_load_from_the_elastic_constants_r2SCAN_GPa": 338, "the_same_from_a_parabola_through_the_path's_first_three_points_r2SCAN_GPa": 342, "structure_r2SCAN": {"cell_ang": [[0.0, 0.0, 5.237], [5.026, 0.0, 0.0], [0.0, 5.052, 0.0]], "atoms_ang": ["Hf 1.344 1.256 0.172", "Hf 3.682 3.782 5.065", "Hf 3.682 1.256 2.791", "Hf 1.344 3.782 2.446", "O 0.356 0.554 1.924", "O 4.669 3.080 3.313", "O 4.669 0.554 4.542", "O 0.356 3.080 0.695", "O 2.711 -0.007 1.223", "O 2.315 2.519 4.014", "O 2.315 -0.007 3.842", "O 2.711 2.519 1.395"]}}, "path_r2SCAN": {"columns": ["strain_percent", "stress_GPa", "energy_meV_per_atom", "volume_change_percent", "strain_along_x_percent", "strain_along_y_percent", "the_Hf–O_bond_that_stretches_most_ang", "gap_eV"], "rows": ["0.0 | 0.0 | 0.0 | 0.0 | 0.0 | 0.0 | 2.235 | 4.94", "1.0 | 3.27 | 1.1 | 0.5 | -0.3 | -0.2 | 2.258 | 4.95", "2.5 | 7.6 | 6.8 | 1.4 | -0.7 | -0.4 | 2.301 | 4.94", "3.8 | 10.2 | 14.4 | 2.3 | -1.0 | -0.5 | 2.357 | 4.94", "4.4 | 11.0 | 18.9 | 2.8 | -1.1 | -0.4 | 2.395 | 4.96", "5.0 | 10.9 | 23.6 | 3.5 | -1.1 | -0.3 | 2.455 | 5.01"]}, "tests_of_stability_r2SCAN": {"columns": ["strain_percent", "lowest_phonon", "stiffness_of_the_softest_long_wave_GPa"], "rows": ["4.4 | 2.89 THz at q = (0.5, 0.5, 0.5) | 49.0"]}, "path_PBEsol_strain_percent_and_stress_GPa": "0.0 -0.01; 1.0 3.2; 2.5 7.59; 3.8 10.7; 4.4 11.8; 5.0 12.8; 5.6 13.0; 5.9 12.8; 6.2 11.3; 7.5 -2.51", "path_RPBE_strain_percent_and_stress_GPa": "0.0 0.01; 1.0 2.08; 1.38 2.65; 1.75 3.0; 2.1 3.07; 2.5 2.58", "at_the_highest_stress_r2SCAN": {"space_group": "Pca2_1 (29)", "stresses_xx_yy_zz_yz_xz_xy_GPa_tension_positive": [0.0, 0.0, 11.0, 0.0, 0.0, 0.0], "bonds_in_the_cell_with_their_lengths_unstrained_and_here_ang": ["4 Hf–O: 2.24 to 2.40", "4 Hf–O: 2.13 to 2.18", "4 Hf–O: 2.23 to 2.24", "4 O–O: 2.52 to 2.53", "4 O–O: 2.53 to 2.54", "4 Hf–O: 2.03 to 2.03", "4 Hf–O: 2.12 to 2.10", "8 Hf–O: 2.14 to 2.11"], "structure": {"cell_ang": [[0.0, 0.0, 5.466], [4.972, 0.0, 0.0], [0.0, 5.03, 0.0]], "atoms_ang": ["Hf 1.322 1.277 0.200", "Hf 3.650 3.792 5.266", "Hf 3.650 1.277 2.933", "Hf 1.322 3.792 2.533", "O 0.317 0.543 1.993", "O 4.655 3.058 3.473", "O 4.655 0.543 4.726", "O 0.317 3.058 0.740", "O 2.648 -0.024 1.189", "O 2.324 2.491 4.277", "O 2.324 -0.024 3.922", "O 2.648 2.491 1.544"]}}, "gaps_there_on_HSE06's_mesh_eV": {"HSE06": 6.23, "r2SCAN": 5.1}, "notes_on_the_results": {"doubts": ["The functionals peak at very different strains, so they may not fail in the same way."]}, "run_times": ["r²SCAN relaxation of the crystal, in VASP (12 atoms): 369 s on 32 vCPUs (Intel Xeon).", "r²SCAN relaxations along the path, in VASP (12 atoms): 762 s on 32 vCPUs (AMD EPYC).", "HSE06 single point at the peak, in VASP (12 atoms): 489 s on 32 vCPUs (Intel Xeon).", "r²SCAN single point at the peak, in VASP (12 atoms): 23 s on 32 vCPUs (AMD EPYC).", "r²SCAN phonons and stiffness of the unstrained crystal, in VASP (24 atoms): 2,700 s on 32 vCPUs (AMD EPYC).", "r²SCAN phonons and stiffness of the strained crystal, in VASP (24 atoms): 1,982 s on 32 vCPUs (AMD EPYC).", "PBEsol relaxation of the crystal, in VASP (12 atoms): 151 s on 32 vCPUs (AMD EPYC).", "PBEsol relaxations along the path, in VASP (12 atoms): 592 s on 32 vCPUs (AMD EPYC).", "RPBE relaxation of the crystal, in VASP (12 atoms): 165 s on 32 vCPUs (Intel Xeon).", "RPBE relaxations along the path, in VASP (12 atoms): 402 s on 32 vCPUs (AMD EPYC)."]}